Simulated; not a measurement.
{"material": "P6/mmm ThIr₅(10-10) on R-3m CdCN₂(01-12)", "family": "metals on semiconductors and insulators", "design": {"substrate": "CdCN2", "film": "ThIr5", "fit": 1}, "method": "One abrupt interface between two stoichiometric slabs in vacuum, at 0 K, with the film strained to the substrate. Indices are on the axes of each space group's standard setting. Each crystal was relaxed beforehand in r²SCAN+rVV10 in VASP. The learned potential PET-MAD ranked its faces and endings, and with D3 chose the arrangement, and but for magnetic metals and some other magnets set the film's thinning and inner displacements and each slab's far face, which DFT holds as they are. r²SCAN+rVV10 in our DFT code (PAW, 480 eV, dipole correction) relaxed up to 6 Å on each side of the interface, and the same atoms of each slab alone, for up to three pairs of endings. The values are those of the pair with the highest work of separation less the cost of its two cuts, which is the potential's less what the bare slabs gain in DFT. Band edges are those of the unstrained bulk crystals in HSE06, plus any spin–orbit shift from r²SCAN in VASP, lined up by the atoms' potentials in each slab's middle, and followed to the interface along any field there.", "check_against_measurements": {"summary": "The barriers were compared with published measurements on 249 pairs, whatever face was measured and with a pair's two barriers related by its measured gap, and were 0.45 eV off for electrons and 0.53 for holes (root mean square), with the largest misses on wide gaps. Their differences between two substrates under one metal beat predicting none, though for electrons only narrowly without the gaps of over 5 eV, but those between two metals on one substrate didn't: they were 0.44 eV off against 0.38, though 70% of those measured at 0.2 eV or more had the right sign. The works were compared with those of 62 pairs, mostly from liquid drops on ceramics or glass and then raised by 28% (the median by which the solid metals' calculated surface energies exceed their liquids' measured surface tensions), and were 0.76 J/m² too high on average, most of all on nitrides, SiC and diamond, and their differences were worse than predicting none (1.04 against 0.54 J/m²). The dipole is unchecked. Where two metals' barriers were calculated to differ by 0.65 eV or more, the measured difference was typically a third of that, so a ranking of metals is the calculation's, and may not hold in real contacts. The 25 electron barriers that were calculated at 0.6 eV or less, with 1.5 eV or more for holes, were 0.5 eV too low on average. About a fifth of the library was added after this comparison: most of its magnets, ordered alloys and semimetals, every crystal of over 24 atoms, and those with Pr, Nd or a noble gas. Eleven electron barriers with those metals, seven of them Cr's, were then 0.77 eV off, or 0.43 without Cr on BN, which was 2.2 eV too low. Three more were stopped unfinished.", "properties": {"electron barrier": {"bar": "missed, with an error in a change of substrate of 0.63 eV, against a bar of 0.40 and 1.31 for predicting no change", "least_change_taken_as_resolved": "0.65 eV"}, "hole barrier": {"bar": "missed, with an error in a change of substrate of 0.80 eV, against a bar of 0.40 and 1.71 for predicting no change", "least_change_taken_as_resolved": "0.8 eV"}}, "failed": {"a barrier's change between two metals on one substrate": "an error of 0.44 eV, against a bar of 0.40 and 0.38 for predicting no change", "work of separation": "an error in a change of 1.04 J/m², against a bar of 0.45 and 0.54 for predicting no change"}}, "known_limit": "Against measurements of liquid metals on crystals with a gap, this method's works of separation did worse than predicting no change. They are those of ideal, clean faces, and can be many times the measured ones, above all on diamond, SiC and nitrides. Our DFT code often warns that a k-mesh, which is shifted off Γ, lacks the crystal's symmetry. For 107 bulk crystals with that warning, the HSE06 gaps were within 0.1 eV of VASP's. Its effect on the slabs is untested.", "warnings": ["Nothing tests how far the two crystals would react in time, or whether this interface could be grown. Other faces, endings or oxygen contents can give very different values."], "caution": "Some of these results are doubtful; see the notes after them.", "substrate": {"formula": "CdCN2", "space_group": "R-3m", "lattice_lengths_A": [3.533, 3.533, 14.586], "face": "(01-12)", "cells_in_the_ending": 1, "outer_planes_before_relaxing": "N, CdC at 0.5 Å, N at 1.0 Å, N at 2.8 Å", "on_the_relaxed_bare_face": "each element's outermost atom lies at a depth of 0.0 Å for N, 0.3 Å for C and 0.4 Å for Cd", "hse06_gap_eV": 3.6, "r2scan_rvv10_gap_without_spin_orbit_coupling_eV": 2.73, "spin_orbit_coupling_included": true, "bare_ionisation_energy_eV": 5.7, "bare_electron_affinity_eV": 2.11}, "film": {"formula": "ThIr5", "space_group": "P6/mmm", "lattice_lengths_A": [5.281, 5.281, 4.333], "face": "(10-10)", "cells_in_the_ending": 1, "outer_planes_before_relaxing": "ThIr, Ir at 1.5 Å, Ir₂ at 2.3 Å", "on_the_relaxed_bare_face": "each element's outermost atom lies at a depth of 0.0 Å for Ir and 0.3 Å for Th", "note": "The lattice lengths are the unstrained crystal's, and the bare levels the strained film's.", "bare_work_function_eV": 3.46}, "fit": "4 cells of ThIr₅(10-10) on 5 of CdCN₂(01-12), with [1-210] along [01-1-1], in 93.1 Å² and 212 atoms; the film is strained by +1.9% and −0.2% in the plane and −0.6% along its normal", "values": {"electron_barrier_eV": 1.52, "hole_barrier_eV": 2.08, "work_of_separation_J_per_m2": 1.89, "shortest_distance_across_A": 2.13, "interface_dipole_eV": -0.17}, "standard_errors": {}, "definitions": {"electron_barrier_eV": "The substrate's conduction edge less the Fermi level.", "hole_barrier_eV": "The Fermi level less the substrate's valence edge.", "work_of_separation_J_per_m2": "The energy to part the interface into two relaxed slabs, with the film still strained.", "shortest_distance_across_A": "The shortest distance between an atom of the substrate and one of the film.", "interface_dipole_eV": "How far joining raises the film's levels against the substrate's, from where a common vacuum level puts them."}, "search": ["the learned potential PET-MAD, with D3's dispersion, relaxed 32 placings of 2 pairs of endings, and has a work of separation of 2.00 J/m² for this one", "CdCN₂ ends, before relaxing and in one cell of its face, in N, CdC at 0.5 Å, N at 1.0 Å, N at 2.8 Å", "ThIr₅ ends, before relaxing and in one cell of its face, in ThIr, Ir at 1.5 Å, Ir₂ at 2.3 Å"], "other_endings": ["in the same DFT with ThIr₅ ending in Ir, Ir₂ at 0.8 Å, Ir at 1.5 Å, which ranks 1.07 J/m² behind: electron barrier 2.29 eV, hole barrier 1.31 eV, dipole +1.26 eV and work of separation 0.80 J/m², with a bare work function of 5.66 eV for ThIr₅ and Ir–N nearest across (its joined cell's furthest atom, of Ir, moved 0.62 Å)"], "bonding": "shortest distance across 2.13 Å (Ir–N, the film's atom first); contacts within 1.17 times their covalent radii and 0.7 Å of both atoms' shortest: Ir–N 5.4 per nm² at 2.13–2.25 Å, Th–N 8.6 per nm² at 2.50–2.82 Å, Ir–Cd 4.3 per nm² at 2.65–2.76 Å, Th–C 4.3 per nm² at 2.84–2.99 Å", "structure": {"cell_A": [[0.0, 5.273, 0.0], [-17.664, 0.0, 0.0], [0.0, 0.0, 44.8]], "symbols": "N Cd C N N Cd C N N Cd C N N Cd C N N Cd C N N Cd C N N Cd C N N Cd C N N Cd C N N Cd C N N Cd C N N Cd C N N Cd C N N Cd C N N Cd C N N Cd C N N Cd C N N Cd C N N Cd C N N Cd C N N Cd C N N Cd C N N Cd C N N Cd C N N Cd C N N Cd C N N Cd C N N Cd C N N Cd C N N Cd C N N Cd C N N Cd C N N Cd C N N Cd C N N Cd C N Ir Ir Ir Ir Th Ir Ir Ir Ir Ir Th Ir Ir Ir Ir Ir Th Ir Ir Ir Ir Ir Th Ir Ir Ir Ir Ir Th Ir Ir Ir Ir Ir Th Ir Ir Ir Ir Ir Th Ir Ir Ir Ir Ir Th Ir Ir Ir Ir Ir Th Ir Ir Ir Ir Ir Th Ir Ir Ir Ir Ir Th Ir Ir Ir Ir Ir Th Ir", "substrate_atoms": 140, "positions_from_the_learned_potential_A": [[-12.36, 1.88, 6.76], [-14.13, 3.27, 7.16], [-12.36, 0.7, 7.07], [-12.36, 4.78, 7.41], [-10.6, 3.13, 9.51], [-12.37, 4.62, 9.84], [-14.13, 1.98, 9.92], [-14.13, 0.82, 10.32], [-12.36, 4.31, 12.21], [-14.13, 0.54, 12.68], [-12.36, 3.17, 12.68], [-12.36, 2.04, 13.16], [-10.6, 0.22, 15.03], [-12.36, 1.72, 15.5], [-14.13, 4.36, 15.5], [-14.13, 3.22, 15.98], [-12.36, 1.4, 17.85], [-14.13, 2.91, 18.32], [-12.36, 0.27, 18.32], [-12.36, 4.41, 18.8], [-10.59, 2.62, 20.72], [-12.41, 4.13, 21.06], [-14.15, 1.47, 21.2], [-14.16, 0.35, 21.71], [-12.46, 3.72, 23.4], [-14.22, 0.18, 23.92], [-12.16, 2.68, 24.0], [-11.96, 1.72, 24.72], [-8.83, 1.88, 6.76], [-10.6, 3.27, 7.16], [-8.83, 0.7, 7.07], [-8.83, 4.78, 7.41], [-7.07, 3.13, 9.51], [-8.83, 4.62, 9.84], [-10.6, 1.98, 9.92], [-10.6, 0.82, 10.32], [-8.83, 4.31, 12.21], [-10.6, 0.54, 12.68], [-8.83, 3.17, 12.68], [-8.83, 2.04, 13.16], [-7.07, 0.22, 15.03], [-8.83, 1.72, 15.5], [-10.6, 4.36, 15.5], [-10.6, 3.22, 15.98], [-8.83, 1.4, 17.85], [-10.6, 2.91, 18.32], [-8.83, 0.27, 18.32], [-8.83, 4.41, 18.8], [-7.05, 2.58, 20.71], [-8.79, 4.14, 21.07], [-10.6, 1.49, 21.18], [-10.6, 0.33, 21.62], [-8.78, 3.73, 23.42], [-10.63, 5.11, 23.8], [-9.02, 2.66, 23.98], [-9.14, 1.64, 24.66], [-5.3, 1.88, 6.76], [-7.06, 3.27, 7.16], [-5.3, 0.7, 7.07], [-5.3, 4.78, 7.41], [-3.53, 3.13, 9.51], [-5.3, 4.62, 9.84], [-7.07, 1.98, 9.92], [-7.06, 0.82, 10.32], [-5.3, 4.31, 12.21], [-7.07, 0.54, 12.68], [-5.3, 3.17, 12.68], [-5.3, 2.04, 13.16], [-3.53, 0.22, 15.03], [-5.3, 1.72, 15.5], [-7.07, 4.36, 15.5], [-7.07, 3.22, 15.98], [-5.3, 1.4, 17.85], [-7.07, 2.91, 18.32], [-5.3, 0.27, 18.32], [-5.3, 4.41, 18.8], [-3.53, 2.53, 20.61], [-5.23, 4.14, 21.12], [-7.05, 1.48, 21.23], [-7.05, 0.35, 21.74], [-4.98, 3.27, 23.24], [-7.07, 0.18, 23.98], [-5.6, 2.94, 24.2], [-6.11, 2.68, 25.33], [-1.76, 1.88, 6.76], [-3.53, 3.27, 7.16], [-1.76, 0.7, 7.07], [-1.76, 4.78, 7.41], [-0.0, 3.13, 9.51], [-1.77, 4.62, 9.84], [-3.53, 1.98, 9.92], [-3.53, 0.82, 10.32], [-1.77, 4.31, 12.21], [-3.53, 0.54, 12.68], [-1.77, 3.17, 12.68], [-1.77, 2.04, 13.16], [-0.0, 0.22, 15.03], [-1.77, 1.72, 15.5], [-3.53, 4.36, 15.5], [-3.53, 3.22, 15.98], [-1.77, 1.4, 17.85], [-3.53, 2.91, 18.32], [-1.77, 0.27, 18.32], [-1.77, 4.41, 18.8], [-17.65, 2.51, 20.59], [-1.79, 4.21, 21.08], [-3.54, 1.48, 21.24], [-3.55, 0.41, 21.86], [-1.69, 3.18, 23.02], [-3.68, 0.45, 24.21], [-1.75, 2.99, 24.18], [-1.79, 2.79, 25.43], [-15.89, 1.88, 6.76], [-17.66, 3.27, 7.16], [-15.9, 0.7, 7.07], [-15.9, 4.78, 7.41], [-14.13, 3.13, 9.51], [-15.9, 4.62, 9.84], [-0.0, 1.98, 9.92], [-17.66, 0.82, 10.32], [-15.9, 4.31, 12.21], [0.0, 0.54, 12.68], [-15.9, 3.17, 12.68], [-15.9, 2.04, 13.16], [-14.13, 0.22, 15.03], [-15.9, 1.72, 15.5], [0.0, 4.36, 15.5], [-17.66, 3.22, 15.98], [-15.9, 1.4, 17.85], [0.0, 2.91, 18.32], [-15.9, 0.27, 18.32], [-15.9, 4.41, 18.8], [-14.14, 2.58, 20.68], [-15.98, 4.12, 21.1], [-17.66, 1.46, 21.21], [-17.66, 0.38, 21.82], [-16.11, 3.24, 23.21], [-0.08, 0.4, 24.12], [-15.53, 2.92, 24.2], [-15.07, 2.68, 25.35], [-12.76, 3.46, 38.04], [-14.97, 4.71, 37.57], [-14.97, 2.21, 37.58], [-12.76, 0.82, 37.39], [-12.78, 3.46, 35.26], [-14.96, 0.83, 35.43], [-12.75, 0.83, 33.92], [-14.96, 2.15, 33.13], [-14.96, 4.79, 33.13], [-12.76, 3.47, 32.38], [-12.72, 0.74, 30.89], [-14.96, 3.49, 30.88], [-12.76, 3.31, 29.41], [-14.93, 4.59, 28.47], [-15.04, 1.92, 28.79], [-12.76, 0.79, 27.8], [-13.02, 3.42, 26.56], [-15.05, 0.77, 26.34], [-17.17, 3.46, 38.04], [-1.72, 4.71, 37.57], [-1.72, 2.21, 37.58], [-17.17, 0.82, 37.39], [-17.19, 3.46, 35.26], [-1.72, 0.83, 35.43], [-17.17, 0.83, 33.92], [-1.72, 2.15, 33.13], [-1.72, 4.79, 33.13], [-17.17, 3.47, 32.38], [-17.23, 0.82, 30.94], [-1.73, 3.48, 30.87], [-17.17, 3.46, 29.44], [-1.77, 4.57, 28.44], [-1.66, 1.93, 28.75], [-17.19, 0.61, 27.85], [-17.27, 3.27, 26.59], [-1.73, 0.78, 26.29], [-3.93, 3.46, 38.04], [-6.13, 4.71, 37.57], [-6.13, 2.21, 37.58], [-3.93, 0.82, 37.39], [-3.95, 3.46, 35.26], [-6.13, 0.83, 35.43], [-3.92, 0.83, 33.92], [-6.13, 2.15, 33.13], [-6.13, 4.79, 33.13], [-3.92, 3.47, 32.38], [-4.01, 0.74, 30.95], [-6.15, 3.49, 30.87], [-3.93, 3.31, 29.45], [-6.09, 4.58, 28.44], [-6.2, 1.92, 28.76], [-3.9, 0.77, 27.91], [-3.92, 3.38, 26.59], [-6.0, 0.76, 26.31], [-8.34, 3.46, 38.04], [-10.55, 4.71, 37.57], [-10.55, 2.21, 37.58], [-8.34, 0.82, 37.39], [-8.36, 3.46, 35.26], [-10.55, 0.83, 35.43], [-8.34, 0.83, 33.92], [-10.55, 2.15, 33.13], [-10.55, 4.79, 33.13], [-8.34, 3.47, 32.38], [-8.45, 0.82, 30.89], [-10.56, 3.57, 30.81], [-8.34, 3.46, 29.42], [-10.6, 4.59, 28.31], [-10.5, 1.94, 28.73], [-8.35, 0.64, 27.75], [-8.13, 3.28, 26.58], [-10.57, 0.99, 26.23]], "relaxed_positions_A": [[-12.36, 1.88, 6.76], [-14.13, 3.27, 7.16], [-12.36, 0.7, 7.07], [-12.36, 4.78, 7.41], [-10.6, 3.13, 9.51], [-12.37, 4.62, 9.84], [-14.13, 1.98, 9.92], [-14.13, 0.82, 10.32], [-12.36, 4.31, 12.21], [-14.13, 0.54, 12.68], [-12.36, 3.17, 12.68], [-12.36, 2.04, 13.16], [-10.6, 0.22, 15.03], [-12.36, 1.72, 15.5], [-14.13, 4.36, 15.5], [-14.13, 3.22, 15.98], [-12.36, 1.4, 17.85], [-14.13, 2.91, 18.32], [-12.36, 0.27, 18.32], [-12.36, 4.41, 18.8], [-10.59, 2.59, 20.68], [-12.41, 4.08, 21.11], [-14.15, 1.45, 21.17], [-14.16, 0.33, 21.69], [-12.44, 3.69, 23.4], [-14.29, 0.1, 23.95], [-12.13, 2.65, 24.0], [-11.92, 1.71, 24.75], [-8.83, 1.88, 6.76], [-10.6, 3.27, 7.16], [-8.83, 0.7, 7.07], [-8.83, 4.78, 7.41], [-7.07, 3.13, 9.51], [-8.83, 4.62, 9.84], [-10.6, 1.98, 9.92], [-10.6, 0.82, 10.32], [-8.83, 4.31, 12.21], [-10.6, 0.54, 12.68], [-8.83, 3.17, 12.68], [-8.83, 2.04, 13.16], [-7.07, 0.22, 15.03], [-8.83, 1.72, 15.5], [-10.6, 4.36, 15.5], [-10.6, 3.22, 15.98], [-8.83, 1.4, 17.85], [-10.6, 2.91, 18.32], [-8.83, 0.27, 18.32], [-8.83, 4.41, 18.8], [-7.05, 2.58, 20.66], [-8.79, 4.1, 21.12], [-10.6, 1.45, 21.15], [-10.6, 0.31, 21.61], [-8.75, 3.73, 23.44], [-10.61, 5.08, 23.85], [-8.96, 2.63, 23.98], [-9.08, 1.62, 24.66], [-5.3, 1.88, 6.76], [-7.06, 3.27, 7.16], [-5.3, 0.7, 7.07], [-5.3, 4.78, 7.41], [-3.53, 3.13, 9.51], [-5.3, 4.62, 9.84], [-7.07, 1.98, 9.92], [-7.06, 0.82, 10.32], [-5.3, 4.31, 12.21], [-7.07, 0.54, 12.68], [-5.3, 3.17, 12.68], [-5.3, 2.04, 13.16], [-3.53, 0.22, 15.03], [-5.3, 1.72, 15.5], [-7.07, 4.36, 15.5], [-7.07, 3.22, 15.98], [-5.3, 1.4, 17.85], [-7.07, 2.91, 18.32], [-5.3, 0.27, 18.32], [-5.3, 4.41, 18.8], [-3.55, 2.52, 20.57], [-5.23, 4.1, 21.16], [-7.05, 1.47, 21.18], [-7.05, 0.35, 21.7], [-4.95, 3.24, 23.24], [-6.96, 0.16, 23.98], [-5.58, 2.92, 24.21], [-6.13, 2.68, 25.31], [-1.76, 1.88, 6.76], [-3.53, 3.27, 7.16], [-1.76, 0.7, 7.07], [-1.76, 4.78, 7.41], [-0.0, 3.13, 9.51], [-1.77, 4.62, 9.84], [-3.53, 1.98, 9.92], [-3.53, 0.82, 10.32], [-1.77, 4.31, 12.21], [-3.53, 0.54, 12.68], [-1.77, 3.17, 12.68], [-1.77, 2.04, 13.16], [0.0, 0.22, 15.03], [-1.77, 1.72, 15.5], [-3.53, 4.36, 15.5], [-3.53, 3.22, 15.98], [-1.77, 1.4, 17.85], [-3.53, 2.91, 18.32], [-1.77, 0.27, 18.32], [-1.77, 4.41, 18.8], [-17.65, 2.51, 20.55], [-1.81, 4.16, 21.11], [-3.55, 1.46, 21.17], [-3.56, 0.39, 21.79], [-1.7, 3.09, 22.99], [-3.68, 0.44, 24.25], [-1.74, 2.94, 24.17], [-1.75, 2.79, 25.42], [-15.89, 1.88, 6.76], [-17.66, 3.27, 7.16], [-15.9, 0.7, 7.07], [-15.9, 4.78, 7.41], [-14.13, 3.13, 9.51], [-15.9, 4.62, 9.84], [-0.0, 1.98, 9.92], [-17.66, 0.82, 10.32], [-15.9, 4.31, 12.21], [0.0, 0.54, 12.68], [-15.9, 3.17, 12.68], [-15.9, 2.04, 13.16], [-14.13, 0.22, 15.03], [-15.9, 1.72, 15.5], [0.0, 4.36, 15.5], [-17.66, 3.22, 15.98], [-15.9, 1.4, 17.85], [0.0, 2.91, 18.32], [-15.9, 0.27, 18.32], [-15.9, 4.41, 18.8], [-14.14, 2.55, 20.65], [-15.98, 4.08, 21.14], [-17.66, 1.44, 21.13], [-17.68, 0.35, 21.73], [-16.18, 3.23, 23.23], [-0.23, 0.37, 24.04], [-15.59, 2.88, 24.2], [-15.06, 2.63, 25.32], [-12.73, 3.43, 38.14], [-14.93, 4.68, 37.67], [-14.93, 2.19, 37.67], [-12.73, 0.8, 37.48], [-12.75, 3.44, 35.36], [-14.93, 0.81, 35.52], [-12.72, 0.8, 34.01], [-14.93, 2.13, 33.23], [-14.93, 4.76, 33.23], [-12.72, 3.44, 32.47], [-12.7, 0.79, 30.95], [-14.91, 3.42, 30.94], [-12.72, 3.43, 29.47], [-14.94, 4.68, 28.6], [-14.92, 2.01, 28.77], [-12.71, 0.74, 27.83], [-13.0, 3.4, 26.59], [-14.99, 0.8, 26.4], [-17.14, 3.43, 38.14], [-1.68, 4.68, 37.67], [-1.68, 2.19, 37.67], [-17.14, 0.8, 37.48], [-17.16, 3.44, 35.36], [-1.68, 0.81, 35.52], [-17.14, 0.8, 34.01], [-1.68, 2.13, 33.23], [-1.68, 4.76, 33.23], [-17.14, 3.44, 32.47], [-17.15, 0.78, 30.99], [-1.68, 3.41, 30.93], [-17.13, 3.41, 29.51], [-1.66, 4.66, 28.55], [-1.69, 2.01, 28.74], [-17.15, 0.75, 27.92], [-17.24, 3.41, 26.61], [-1.7, 0.84, 26.33], [-3.89, 3.43, 38.14], [-6.1, 4.68, 37.67], [-6.1, 2.19, 37.67], [-3.89, 0.8, 37.48], [-3.91, 3.44, 35.36], [-6.1, 0.81, 35.52], [-3.89, 0.8, 34.01], [-6.1, 2.13, 33.23], [-6.1, 4.76, 33.23], [-3.89, 3.44, 32.47], [-3.89, 0.8, 31.01], [-6.11, 3.42, 30.92], [-3.89, 3.46, 29.5], [-6.15, 4.69, 28.57], [-6.09, 2.02, 28.73], [-3.87, 0.67, 27.97], [-3.89, 3.34, 26.64], [-5.95, 0.81, 26.35], [-8.31, 3.43, 38.14], [-10.52, 4.68, 37.67], [-10.52, 2.19, 37.67], [-8.31, 0.8, 37.48], [-8.33, 3.44, 35.36], [-10.51, 0.81, 35.52], [-8.3, 0.8, 34.01], [-10.51, 2.13, 33.23], [-10.51, 4.76, 33.23], [-8.31, 3.44, 32.47], [-8.33, 0.77, 30.94], [-10.51, 3.48, 30.9], [-8.31, 3.4, 29.48], [-10.51, 4.72, 28.53], [-10.53, 2.03, 28.74], [-8.32, 0.8, 27.81], [-8.14, 3.43, 26.6], [-10.52, 0.97, 26.27]], "largest_force_eV_per_A": 0.172}, "notes_on_the_results": {"warnings": ["The joined cell has rearranged, moving an atom of N in CdCN₂ by 1.7 Å, and another search could end elsewhere.", "The crystals have begun to react or mix, and the values include that. These atoms have lost at least half of their shortest bonds to their own crystal, and are bonded to the other: 2 Cd of CdCN₂ (from N to Ir)."]}, "run_times": ["structure search with the learned potential PET-MAD and D3 (212 atoms): 620 s on 16 vCPUs (Intel Xeon).", "r²SCAN+rVV10 potentials and edges of a bulk crystal in our DFT code (4 atoms): 4 s on 16 vCPUs (AMD EPYC).", "HSE06 band edges of a bulk crystal in our DFT code (4 atoms): 6 s on 16 vCPUs (AMD EPYC).", "r²SCAN+rVV10 relaxation of a slab in our DFT code, 7 runs (72 to 212 atoms): 251 to 4,081 s each on 16 vCPUs (Intel Xeon).", "r²SCAN+rVV10 single point of a slab in our DFT code, 2 runs (212 atoms): 194 to 207 s each on 60 vCPUs (AMD EPYC).", "r²SCAN+rVV10 single point of a slab in our DFT code, 3 runs (72 to 140 atoms): 140 to 158 s each on 16 vCPUs (Intel Xeon)."]}